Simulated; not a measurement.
{"property": "wetting of a surface by a metal: the energies of its first pseudomorphic layers", "metal": "V", "substrate": "Au(100)", "series": ["Whole layers on Au(100), by the metal", "Whole layers of V, by the substrate"], "slab": "The slab was cut from the bulk crystal, and its lowest 2 atoms are held. Its cell has 9 atoms.", "method": "Plane-wave PAW DFT, with a dipole correction, a 17×17 k-mesh and 0.15 eV of Gaussian smearing, from which the energies are extrapolated to none. r²SCAN+rVV10 (cutoff 450 eV) chose the structures. PBEsol (420 eV), rev-vdW-DF2 (420 eV) and RPBE (420 eV) relaxed those again wherever they give a value, with no wider search. Each of these has its own lattice constant. In the DFT code each final energy had a search for lower electronic states with collinear spins, which doesn't try every magnetic order. There is no spin–orbit, zero-point or thermal term, and no vibrations were calculated. The free atom is in each method's lowest state, which needn't be the real atom's.", "search": "Each layer has one atom in the face's smallest cell. It was relaxed from each deep hollow of the best stack so far. Each method then relaxed the best again from a shifted start with no symmetry, while the other places may be saddles. The buried layer began as the first, with its atom and the substrate's top one swapped. The face's smallest cell allows nothing with a longer period, such as a slightly denser or looser layer, a dislocation, a ripple, or an alloy or antiferromagnetic order within a layer, any of which could lie lower. The clean face is unreconstructed too, which favours wetting where the real one reconstructs.", "definitions": "A layer's energy is the best stack's with it less the best without it, for each atom, over the unstrained bulk metal. If the first is negative, a whole layer is lower than large islands on this bare surface, so the metal wets it in equilibrium. If it's positive, this pseudomorphic layer alone doesn't wet.", "known_errors": "This method missed our own mark against measurements. In r²SCAN+rVV10 the first layer's sign gave the observed growth in 29 of 35 pairs, and wrongly said 'wets' in 1 and 'does not wet' in 5, while guessing that metals alone are wetted gets 29. Most of the latter misses are cobalt's. Real growth needn't be in equilibrium, and no nitride or carbide was among those pairs. On twelve of their own faces, metals' layers, which should be zero, were within 0.04 eV of it (about 1% of their cohesive energies). The smallest cell can hold a layer that isn't stable. Growing a stack layer by layer can miss a lower one. ", "doubts": ["Some of these results are doubtful; see the notes after them."], "layers'_energies_over_the_bulk_metal_eV": {"layer 1": {"r²SCAN+rVV10": 0.66, "PBEsol": 1.22, "rev-vdW-DF2": 1.18, "RPBE": 1.07}, "layer 2": {"r²SCAN+rVV10": 0.11, "PBEsol": -0.34, "rev-vdW-DF2": -0.3, "RPBE": -0.09}, "layer 3": {"r²SCAN+rVV10": -0.08, "PBEsol": -0.19, "rev-vdW-DF2": -0.19, "RPBE": -0.22}}, "agreement_on_the_sign": {"layer 1": "all 4 methods agree", "layer 2": "the methods disagree", "layer 3": "all 4 methods agree"}, "first_layer's_change_of_the_surface_energy_J_per_m2": {"r²SCAN+rVV10": 1.25, "PBEsol": 2.34, "rev-vdW-DF2": 2.2, "RPBE": 1.94}, "first_layer's_binding_against_free_atoms_eV": {"r²SCAN+rVV10": 4.25, "PBEsol": 4.76, "rev-vdW-DF2": 4.39, "RPBE": 3.76}, "first_layer_buried_under_the_substrate's_top_layer_over_lying_on_it_eV": {"r²SCAN+rVV10": -0.97, "PBEsol": -1.26, "rev-vdW-DF2": -1.18, "RPBE": -1.15}, "free_atom's_unpaired_electrons": {"r²SCAN+rVV10": 5.0, "PBEsol": 5.0, "rev-vdW-DF2": 5.0, "RPBE": 5.0}, "bulk_metal_cohesive_energy_eV": {"r²SCAN+rVV10": 4.91, "PBEsol": 5.97, "rev-vdW-DF2": 5.56, "RPBE": 4.83}, "in_r²SCAN+rVV10": {"surface_cell_ang": [[2.9, 0.0], [0.0, 2.9]], "bulk_metal": "bcc, with a = 2.975 Å", "principal_strains_of_the_layers_percent": {"against its own bcc (100)": [-2.5, -2.5]}, "clean_slab": {"work_function_eV": 5.17}, "with 1 layer": {"neighbours_beneath_from_the_first_layer_up": ["4 Au at 2.71 Å, and straight above Au at a depth of 3.88 Å"], "bader_charges_from_the_first_layer_up_e": [0.73], "Hirshfeld_moments_from_the_first_layer_up_muB": [3.08], "top_layer's_d_band_centre_within_-10_to_8_eV_of_the_Fermi_level_eV": 0.6, "work_function_eV": 4.08, "atoms_ang": ["Au 0.000 0.000 2.000", "Au 1.450 1.450 4.050", "Au 0.000 0.000 6.101", "Au 1.450 1.450 8.156", "Au 0.000 0.000 10.210", "Au 1.450 1.450 12.266", "Au 0.000 0.000 14.317", "Au 1.450 1.450 16.379", "Au 0.000 0.000 18.495", "V 1.450 1.450 20.262"]}, "with 2 layers": {"neighbours_beneath_from_the_first_layer_up": ["2 Au at 2.74 Å and 2 Au at 2.75 Å, and straight above Au at a depth of 3.92 Å", "1 V at 2.50 Å, 1 V at 2.51 Å, 1 V at 2.75 Å and 1 V at 2.77 Å"], "bader_charges_from_the_first_layer_up_e": [0.48, 0.1], "Hirshfeld_moments_from_the_first_layer_up_muB": [0.53, -2.5], "top_layer's_d_band_centre_within_-10_to_8_eV_of_the_Fermi_level_eV": 0.83, "work_function_eV": 3.68, "atoms_ang": ["Au 0.000 0.000 2.000", "Au 1.450 1.450 4.050", "Au 0.001 0.000 6.101", "Au 1.452 1.450 8.155", "Au 0.003 0.001 10.209", "Au 1.453 1.451 12.265", "Au 0.004 0.002 14.315", "Au 1.455 1.452 16.381", "Au 0.003 0.002 18.478", "V 1.446 1.452 20.301", "V 3.128 2.915 21.941"]}, "with 3 layers": {"neighbours_beneath_from_the_first_layer_up": ["4 Au at 2.73 Å, and straight above Au at a depth of 3.89 Å", "4 V at 2.51 Å, and straight above Au at a depth of 3.25 Å", "4 V at 2.48 Å and 1 V at 2.84 Å, and straight above V at a depth of 2.84 Å"], "bader_charges_from_the_first_layer_up_e": [0.51, 0.04, 0.03], "Hirshfeld_moments_from_the_first_layer_up_muB": [-0.47, -0.4, 1.25], "top_layer's_d_band_centre_within_-10_to_8_eV_of_the_Fermi_level_eV": 0.73, "work_function_eV": 3.68, "atoms_ang": ["Au 0.000 0.000 2.000", "Au 1.450 1.450 4.050", "Au 0.002 0.002 6.102", "Au 1.454 1.454 8.157", "Au 0.006 0.006 10.212", "Au 1.458 1.458 12.268", "Au 0.010 0.010 14.319", "Au 1.462 1.462 16.386", "Au 0.013 0.013 18.474", "V 1.463 1.463 20.277", "V 2.913 2.913 21.723", "V 4.364 4.364 23.120"]}, "with the buried layer": {"top_atoms_ang": ["Au 0.000 0.000 14.318", "Au 1.450 1.450 16.430", "V 0.000 0.000 18.242", "Au 1.450 1.450 20.036"]}}, "notes_on_the_results": {"doubts": ["The program questioned the state or energy of the free atom in PBEsol (fractionally_occupied_shell) and the free atom in rev-vdW-DF2 (fractionally_occupied_shell).", "With the stack of 2, a layer moved from r²SCAN+rVV10's structure by 0.7 Å in PBEsol, 0.7 Å in rev-vdW-DF2 and 0.5 Å in RPBE, so that energy is of another structure, which also affects any that is counted from it."]}, "run_times": ["r²SCAN+rVV10 relaxation of a bulk metal in the DFT code, 2 runs (1 atoms): 8 to 10 s each on 8 vCPUs (AMD EPYC).", "r²SCAN+rVV10 relaxation of a clean slab (9 atoms): 78 s on 16 vCPUs (AMD EPYC).", "r²SCAN+rVV10 relaxation of whole layers, with the search for lower states, in the DFT code, 10 runs (10 to 12 atoms): 335 to 2,160 s each on 8 vCPUs (AMD EPYC).", "r²SCAN+rVV10 relaxation of whole layers from a shifted start, with no symmetry, in the DFT code, 8 runs (10 to 12 atoms): 131 to 740 s each on 8 vCPUs (AMD EPYC).", "PBEsol relaxation of a bulk metal in the DFT code, 2 runs (1 atoms): 7 to 11 s each on 8 vCPUs (AMD EPYC).", "PBEsol relaxation of a clean slab (9 atoms): 11 s on 16 vCPUs (AMD EPYC).", "PBEsol relaxation of whole layers, with the search for lower states, in the DFT code, 4 runs (10 to 12 atoms): 109 to 736 s each on 8 vCPUs (AMD EPYC).", "PBEsol relaxation of whole layers from a shifted start, with no symmetry, in the DFT code, 4 runs (10 to 12 atoms): 94 to 172 s each on 8 vCPUs (AMD EPYC).", "rev-vdW-DF2 relaxation of a bulk metal in the DFT code, 2 runs (1 atoms): 7 to 11 s each on 8 vCPUs (AMD EPYC).", "rev-vdW-DF2 relaxation of a clean slab (9 atoms): 9 s on 16 vCPUs (AMD EPYC).", "rev-vdW-DF2 relaxation of whole layers, with the search for lower states, in the DFT code, 4 runs (10 to 12 atoms): 117 to 906 s each on 8 vCPUs (AMD EPYC).", "rev-vdW-DF2 relaxation of whole layers from a shifted start, with no symmetry, in the DFT code, 4 runs (10 to 12 atoms): 128 to 212 s each on 8 vCPUs (AMD EPYC).", "RPBE relaxation of a bulk metal in the DFT code, 2 runs (1 atoms): 7 to 10 s each on 8 vCPUs (AMD EPYC).", "RPBE relaxation of a clean slab (9 atoms): 8 s on 16 vCPUs (AMD EPYC).", "RPBE relaxation of whole layers, with the search for lower states, in the DFT code, 4 runs (10 to 12 atoms): 84 to 691 s each on 8 vCPUs (AMD EPYC).", "RPBE relaxation of whole layers from a shifted start, with no symmetry, in the DFT code, 4 runs (10 to 12 atoms): 123 to 239 s each on 8 vCPUs (AMD EPYC).", "r²SCAN+rVV10 single point of a clean slab, with the search for lower states, in the DFT code (9 atoms): 63 s on 16 vCPUs (AMD EPYC).", "r²SCAN+rVV10 states of a free atom in the DFT code (1 atoms): 68 s on 8 vCPUs (AMD EPYC).", "PBEsol single point of a clean slab, with the search for lower states, in the DFT code (9 atoms): 38 s on 16 vCPUs (AMD EPYC).", "PBEsol states of a free atom in the DFT code (1 atoms): 22 s on 8 vCPUs (AMD EPYC).", "rev-vdW-DF2 single point of a clean slab, with the search for lower states, in the DFT code (9 atoms): 39 s on 16 vCPUs (AMD EPYC).", "rev-vdW-DF2 states of a free atom in the DFT code (1 atoms): 48 s on 8 vCPUs (AMD EPYC).", "RPBE single point of a clean slab, with the search for lower states, in the DFT code (9 atoms): 40 s on 16 vCPUs (AMD EPYC).", "RPBE states of a free atom in the DFT code (1 atoms): 31 s on 8 vCPUs (AMD EPYC)."]}